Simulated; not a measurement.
{"formula": "K10SrSi12", "space_group": "I-43m", "property": "orbital make-up of the electronic states", "method": {"name": "r²SCAN, with Löwdin's projections of the states", "program": "our DFT code", "known_error": "In our tests on 61 crystals, our DFT code and VASP agreed within 0.05 eV on a centre and 1 point on a share nine times in ten, but another choice of orbitals often changes a share by 10 to 60% of itself, and typically moves a centre by 0.1 eV, or by 0.3 for an early metal's d and 0.7 for a metal's p."}, "notes": ["Our DFT code projects the states on free atoms' orbitals, made orthogonal by Löwdin's method, and our own script averages over energy, so counts and shares are approximate.", "A shell's centre is the mean energy of the middle 80% of its filled states, over all its element's atoms, and its marks are the means around their 10% and 90% points. Its count includes its share of the bonds, so a formally empty shell has one too.", "Energies are from the valence-band top, and states are counted down to −17 eV. A shell may have gaps between its marks, so its centre is a mean and needn't be a level. Weight in a distant band can pull a mark far out, and the centre too.", "The shares of the highest filled and the lowest empty state are means over any states that are degenerate with them. Those within 0.3 eV can differ, since a flatter band nearby can outweigh that state.", "The empty d shell of Sr is projected on for the shares, and not for the counts.", "The d shell of Sr is wide enough to take in part of the neighbours' states, so its weight in the filled states can be too high.", "The remaining notes are on the crystal's structure and ground state.", "The gap in r²SCAN is typically 20 to 30% too narrow, by our tests."], "caution": "Some of these results are doubtful; see the notes after them.", "values": {"filled_shells": {"K 3p": {"electrons_per_atom": 6.0, "centre_eV": -14.68, "lower_mark_eV": -15.0, "upper_mark_eV": -14.2}, "Si 3p": {"electrons_per_atom": 3.2, "centre_eV": -1.64, "lower_mark_eV": -6.3, "upper_mark_eV": -0.2}}, "shares_within_0.3_eV_of_the_valence_band_top_percent": {"Si 3p": 83, "Sr 4d": 1, "the rest": 16}, "shares_within_0.3_eV_of_the_conduction_band_bottom_percent": {"Si 3p": 40, "Sr 4d": 6, "the rest": 53}, "shares_of_the_highest_filled_state_percent": {"Si 3p": 86, "the rest": 14}, "shares_of_the_lowest_empty_state_percent": {"Si 3p": 37, "Sr 4d": 4, "the rest": 59}}, "structure": {"cell": {"a": 11.082}, "sites": [["K", "8c", 0.2061, 0.2061, 0.2061], ["K", "12d", 0.25, 0.5, 0], ["Sr", "2a", 0, 0, 0], ["Si", "24g", 0.0799, 0.0799, 0.7555]], "relaxed_in": "r²SCAN", "starting_structure": "a guess, made by putting other elements into a known structure and scaling its cell"}, "ground_state": {"method": "r²SCAN", "program": "our DFT code", "energy_above_hull_meV_per_atom": 104, "magnetic_order": "none"}, "notes_on_the_results": {"notes": ["The highest energy at which K 3p holds most of the states is −14.16 eV, and the next band begins 4.35 eV above that.", "The rest of the states lies in shells that aren't named, such as most elements' outer s, or in no orbital, as between the atoms. At the conduction-band bottom it is so large that the named shells are a poor description. Most metals' empty p shells aren't projected on, so their neighbours' counts and shares take in part of that weight.", "The remaining notes are on the crystal's structure and ground state.", "The crystal's relaxation moved far from the starting structure."]}, "run_times": {"this_property": ["Our DFT code, r²SCAN single point with density of states, 2 runs (23 atoms, 4×4×4 k-mesh, 7×7×7 k-mesh for the density of states): 31 to 53 s each on 16 vCPUs (Intel Xeon).", "Of these, the runs added for the analysis of the shells (methods run: r²SCAN) used 8.3 vCPU-minutes.", "Of these, the runs added for the analysis of the band edges (methods run: r²SCAN) used 14 vCPU-minutes.", "A calculation may also rest on runs that weren't added for it."]}}